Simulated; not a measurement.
{"title": "P dissolved in HfN, between its sites and at its vacancies", "series": ["Light impurities in HfN, at Hf vacancies", "Light impurities in HfN, at N vacancies", "Light impurities in HfN, between the sites", "P in conducting nitrides, at vacancies", "P in conducting nitrides, between the sites"], "method": "Plane-wave PAW DFT in VASP 6.6.1, in a neutral periodic cell of the ideal crystal, of fixed size, with no spin–orbit coupling. The supercells have no spin, though PBEsol tested the guest's main structures for a moment. The learned potentials PET-OMat-S 1.0 and PET-MAD-S 1.6 proposed structures and shaped the optimiser's steps, and give none of the values. r²SCAN relaxed them with quicker settings: a coarse 2×2×2 k-mesh, a smearing of 0.2 eV, a cutoff of 400 eV, and softer PAW datasets, some with fewer semicore shells. Those also gave the guest's force constants, by central differences with the host held still. Its final energies are single points at 500 eV, with the recommended or harder datasets, on a 6×6×6 mesh in the coarse mesh's density (Harris's energy), extrapolated from a smearing of 0.1 eV to none. For those each structure was given any symmetry that it had within 0.1 Å, and stretched to those datasets' lattice, which was relaxed at 800 eV. r²SCAN+rVV10, PBEsol and RPBE gave single points at those structures on the coarse mesh, stretched to each one's own lattice (for r²SCAN+rVV10 only to first order, by the pressure), and take r²SCAN's correction for the mesh and its force constants. Each relaxed its own gases and elements.", "search": "Each potential relaxed the guest from starts all over the crystal and within 2.8 Å of each vacancy, and shook the lowest forms. Forms with a neighbour of another element in the vacancy, and the guest at that neighbour's site, were also sought. r²SCAN screened the unlike low ones by single points, and relaxed the likeliest. A lower form can be missed, and the guest meets no other defect or guest. Twenty random cases were searched again, harder and from another seed but with the same potentials. They gave no lower interstitial, and one trap that was 0.04 eV lower. ", "definitions": "A solution energy is that of putting one guest atom in the crystal, in the lowest form found, and is positive where that costs energy. It's static unless it has the zero-point energies, of the guest and the gas alone. At a vacancy the guest may take the empty site or lie beside it, and the removed atom joins its own pure element (hexagonal close-packed Hf; N₂ gas), so those energies are lower in a crystal that is poor in that element, and the sites are not for one equilibrium. A binding energy is that gained when an interstitial guest meets a vacancy that is already there. A solubility is the guests per host atom in equilibrium with 1 bar of each named gas, for an ideal gas and guests that don't meet. Above about −2 it only says how far the guest's activity must fall for the solution to be dilute, and any compound that the guest forms with the host would cap it. Values at a temperature count the guest's own harmonic vibrations and its equivalent places, but not the host's vibrations, expansion, melting or changes of phase, which can be worth a decade or two. A relaxation volume is the defect's swelling of the crystal at a fixed shape: the rise in the cell's pressure times its volume, over the bulk modulus for an even scaling of the perfect crystal. A free crystal's can differ much where the crystal is anisotropic or its atoms shift under pressure, and a small one even in sign. The strain energy is roughly what the even swelling would release, and hasn't been taken off.", "known_errors": "We found no sound measurement for this sort of guest and host, so these values are unchecked. In tests, a still finer mesh moved solution and binding energies by up to 0.07 eV (6%) in eight cases, harder datasets at 600 eV by up to 0.04 eV (1%) in six, and a self-consistent density moved five solution energies by up to 0.03 eV (1%). Seventeen metals' vacancies were within 3% of a second program's. The fine mesh's own correction can be 0.6 eV (20 to 60%), so the other methods, which borrow it, aren't wholly independent. The cell's size wasn't tested. Relaxation volumes come from the coarse mesh, and were up to 12% off for five interstitials, and probably about 20% for copper's vacancy, though one doubtful test gave 50%.", "doubts": ["Some of these results are doubtful; see the notes after them."], "host": {"name": "HfN", "structure": "rock salt", "space_group": "Fm-3m (225)", "r²SCAN lattice constants, Å": [4.522, 4.522, 4.522], "r²SCAN bulk modulus, under a uniform stretch with no relaxation, GPa": 291, "supercell": "128 sites, about 13 Å or more from their images", "formation energy, eV per atom": {"r²SCAN": -1.92, "r²SCAN+rVV10": -2.01, "PBEsol": -1.9, "RPBE": -1.49}, "r²SCAN mean Bader charges, e": {"Hf": 1.97, "N": -1.97}}, "forms": {"as an interstitial": {"solution energy, eV": {"from P₂ gas": {"static": {"r²SCAN": 5.28, "r²SCAN+rVV10": 5.2, "PBEsol": 5.26, "RPBE": 5.25}, "with zero-point energies": {"r²SCAN": 5.35, "r²SCAN+rVV10": 5.27, "PBEsol": 5.33, "RPBE": 5.32}}, "from PH₃, leaving H₂": {"static": {"r²SCAN": 6.26, "r²SCAN+rVV10": 6.18, "PBEsol": 6.33, "RPBE": 6.05}, "with zero-point energies": {"r²SCAN": 6.11, "r²SCAN+rVV10": 6.03, "PBEsol": 6.19, "RPBE": 5.92}}}, "agreement": "r²SCAN, r²SCAN+rVV10, PBEsol and RPBE put the static solution energy from P₂ gas from 5.20 to 5.28 eV, a spread of 2% of r²SCAN's value.", "log₁₀ of the solubility in this form": {"under P₂": {"100 °C": {"r²SCAN": -76.6, "r²SCAN+rVV10": -75.5, "PBEsol": -76.2, "RPBE": -76.1}, "400 °C": {"r²SCAN": -44.5, "r²SCAN+rVV10": -43.9, "PBEsol": -44.3, "RPBE": -44.2}, "800 °C": {"r²SCAN": -29.6, "r²SCAN+rVV10": -29.2, "PBEsol": -29.5, "RPBE": -29.4}}, "under PH₃ and H₂": {"100 °C": {"r²SCAN": -82.9, "r²SCAN+rVV10": -81.8, "PBEsol": -83.9, "RPBE": -80.3}, "400 °C": {"r²SCAN": -45.6, "r²SCAN+rVV10": -45.0, "PBEsol": -46.1, "RPBE": -44.1}, "800 °C": {"r²SCAN": -28.1, "r²SCAN+rVV10": -27.8, "PBEsol": -28.5, "RPBE": -27.2}}}, "r²SCAN's lowest form": {"form": "The guest is on a site of N, 0.03 Å from its centre. An atom of N (1.7 Å from the guest) lies off the sites, or shares one.", "guest's nearest atoms' distances, Å": {"N": [1.7]}, "guest's Bader charge, e": -0.9, "guest's Bader volume, Å³": 14.9, "quanta of the guest's vibrations, meV": [59, 59, 70], "relaxation volume, Å³": 20.9, "strain energy of the fixed cell, eV": 0.27, "atoms around the guest (x y z from it, Å)": "N -0.98 -0.98 -0.98; Hf -0.01 -0.01 2.35; Hf -0.01 2.35 -0.01; Hf 2.35 -0.01 -0.01; Hf -2.46 0.04 0.04; Hf 0.04 -2.46 0.04; Hf 0.04 0.04 -2.46; N -0.03 2.28 2.28; N 2.28 -0.03 2.28; N 2.28 2.28 -0.03; N 2.27 -2.32 -0.02; N -2.32 2.27 -0.02; N 2.27 -0.02 -2.32; N -0.02 2.27 -2.32; N -2.32 -0.02 2.27; N -0.02 -2.32 2.27; N 0.13 -2.44 -2.44; N -2.44 0.13 -2.44; N -2.44 -2.44 0.13"}}, "at the Hf vacancy": {"lone vacancy's formation energy, eV": {"r²SCAN": 1.42, "r²SCAN+rVV10": 1.7, "PBEsol": 2.29, "RPBE": 1.2}, "solution energy, with the making of the vacancy, eV": {"from P₂ gas": {"static": {"r²SCAN": 4.23, "r²SCAN+rVV10": 4.25, "PBEsol": 4.63, "RPBE": 4.19}, "with zero-point energies": {"r²SCAN": 4.27, "r²SCAN+rVV10": 4.29, "PBEsol": 4.67, "RPBE": 4.23}}, "from PH₃, leaving H₂": {"static": {"r²SCAN": 5.2, "r²SCAN+rVV10": 5.22, "PBEsol": 5.7, "RPBE": 4.99}, "with zero-point energies": {"r²SCAN": 5.03, "r²SCAN+rVV10": 5.05, "PBEsol": 5.53, "RPBE": 4.83}}}, "binding energy, eV": {"static": {"r²SCAN": 2.47, "r²SCAN+rVV10": 2.65, "PBEsol": 2.92, "RPBE": 2.26}, "with zero-point energies": {"r²SCAN": 2.5, "r²SCAN+rVV10": 2.68, "PBEsol": 2.95, "RPBE": 2.29}}, "agreement": "r²SCAN, r²SCAN+rVV10, PBEsol and RPBE put the static binding energy from 2.26 to 2.92 eV, a spread of 27% of r²SCAN's value.", "log₁₀ of the vacancies per host atom that would trap half of the guests": {"100 °C": {"r²SCAN": -34.1, "r²SCAN+rVV10": -36.6, "PBEsol": -40.2, "RPBE": -31.3}, "400 °C": {"r²SCAN": -19.2, "r²SCAN+rVV10": -20.6, "PBEsol": -22.6, "RPBE": -17.6}, "800 °C": {"r²SCAN": -12.3, "r²SCAN+rVV10": -13.2, "PBEsol": -14.4, "RPBE": -11.3}}, "in r²SCAN": {"form": "The guest lies 0.93 Å from the nearest site, which is one of Hf. Site with no atom of its own within 0.7 Å: Hf (0.9 Å from the guest).", "guest's nearest atoms' distances, Å": {"N": [1.74]}, "guest's Bader charge, e": -0.12, "guest's Bader volume, Å³": 15.2, "quanta of the guest's vibrations, meV": [36, 36, 57], "relaxation volume, Å³": 7.5, "strain energy of the fixed cell, eV": 0.03, "atoms around the guest (x y z from it, Å)": "N 0.00 0.00 1.73; Hf 0.00 2.22 1.26; Hf 2.22 0.00 1.26; Hf -2.22 0.00 1.26; Hf 0.00 -2.22 1.26; N 2.48 0.00 -1.02; N 0.00 2.48 -1.02; N 0.00 -2.48 -1.02; N -2.48 0.00 -1.02; N 0.00 0.00 -3.22; Hf 2.21 -2.21 -0.92; Hf -2.21 2.21 -0.92; Hf 2.21 2.21 -0.92; Hf -2.21 -2.21 -0.92; N 2.27 2.27 1.34; N -2.27 -2.27 1.34; N 2.27 -2.27 1.34; N -2.27 2.27 1.34"}}, "at the N vacancy": {"lone vacancy's formation energy, eV": {"r²SCAN": 3.41, "r²SCAN+rVV10": 3.6, "PBEsol": 3.45, "RPBE": 2.6}, "solution energy, with the making of the vacancy, eV": {"from P₂ gas": {"static": {"r²SCAN": 2.75, "r²SCAN+rVV10": 2.75, "PBEsol": 2.64, "RPBE": 2.31}, "with zero-point energies": {"r²SCAN": 2.82, "r²SCAN+rVV10": 2.82, "PBEsol": 2.71, "RPBE": 2.38}}, "from PH₃, leaving H₂": {"static": {"r²SCAN": 3.72, "r²SCAN+rVV10": 3.73, "PBEsol": 3.72, "RPBE": 3.12}, "with zero-point energies": {"r²SCAN": 3.57, "r²SCAN+rVV10": 3.58, "PBEsol": 3.57, "RPBE": 2.98}}}, "binding energy, eV": {"static": {"r²SCAN": 5.95, "r²SCAN+rVV10": 6.05, "PBEsol": 6.06, "RPBE": 5.54}, "with zero-point energies": {"r²SCAN": 5.95, "r²SCAN+rVV10": 6.06, "PBEsol": 6.07, "RPBE": 5.54}}, "agreement": "r²SCAN, r²SCAN+rVV10, PBEsol and RPBE put the static binding energy from 5.54 to 6.06 eV, a spread of 9% of r²SCAN's value.", "log₁₀ of the vacancies per host atom that would trap half of the guests": {"100 °C": {"r²SCAN": -79.7, "r²SCAN+rVV10": -81.2, "PBEsol": -81.3, "RPBE": -74.2}, "400 °C": {"r²SCAN": -43.9, "r²SCAN+rVV10": -44.7, "PBEsol": -44.8, "RPBE": -40.9}, "800 °C": {"r²SCAN": -27.3, "r²SCAN+rVV10": -27.9, "PBEsol": -27.9, "RPBE": -25.4}}, "in r²SCAN": {"form": "The guest is on a site of N, 0.0 Å from its centre.", "guest's nearest atoms' distances, Å": {"Hf": [2.39, 2.39, 2.39, 2.39, 2.39, 2.39]}, "guest's Bader charge, e": -1.84, "guest's Bader volume, Å³": 17.8, "quanta of the guest's vibrations, meV": [61, 61, 61], "relaxation volume, Å³": 12.0, "strain energy of the fixed cell, eV": 0.09, "atoms around the guest (x y z from it, Å)": "Hf -2.39 0.00 0.00; Hf 0.00 -2.39 0.00; Hf 0.00 0.00 2.39; Hf 0.00 0.00 -2.39; Hf 0.00 2.39 0.00; Hf 2.39 0.00 0.00; N 0.00 2.28 2.28; N 0.00 -2.28 -2.28; N 2.28 0.00 2.28; N 2.28 -2.28 0.00; N -2.28 0.00 -2.28; N -2.28 2.28 0.00; N 2.28 2.28 0.00; N 2.28 0.00 -2.28; N 0.00 2.28 -2.28; N -2.28 -2.28 0.00; N -2.28 0.00 2.28; N 0.00 -2.28 2.28"}}}, "notes_on_the_results": {"doubts": ["The fixed cell holds 0.27 eV of strain with the lowest interstitial, and in a larger one its energy would probably be lower by half of that or more."]}, "run_times": ["a perfect crystal, relaxed in r²SCAN in VASP, 3 runs (2 atoms): 105 to 262 s each on 32 vCPUs (AMD EPYC, Intel Xeon).", "a perfect crystal, relaxed in PBEsol in VASP, 2 runs (2 atoms): 87 to 167 s each on 32 vCPUs (AMD EPYC).", "a perfect crystal, relaxed in RPBE in VASP, 2 runs (2 atoms): 69 to 115 s each on 32 vCPUs (AMD EPYC).", "a perfect crystal, relaxed in r²SCAN+rVV10 in VASP, 2 runs (2 atoms): 176 to 200 s each on 32 vCPUs (AMD EPYC).", "a reference gas, relaxed in r²SCAN in VASP, with its vibrations, 4 runs (2 to 4 atoms): 186 to 377 s each on 16 vCPUs (AMD EPYC).", "a reference gas, relaxed in PBEsol in VASP, with its vibrations, 4 runs (2 to 4 atoms): 65 to 195 s each on 16 vCPUs (AMD EPYC, Intel Xeon).", "a reference gas, relaxed in RPBE in VASP, with its vibrations, 4 runs (2 to 4 atoms): 90 to 185 s each on 16 vCPUs (AMD EPYC).", "a reference gas, relaxed in r²SCAN+rVV10 in VASP, with its vibrations, 4 runs (2 to 4 atoms): 446 to 1,448 s each on 16 vCPUs (AMD EPYC).", "single points in r²SCAN and r²SCAN+rVV10 in VASP, with Bader charges by critic2, and r²SCAN's levels on the fine mesh, 7 runs (127 to 129 atoms): 4,473 to 7,925 s each on 32 vCPUs (AMD EPYC, Intel Xeon).", "a PBEsol single point in VASP, on the coarse mesh, 7 runs (127 to 129 atoms): 1,061 to 2,064 s each on 16 vCPUs (AMD EPYC).", "a RPBE single point in VASP, on the coarse mesh, 7 runs (127 to 129 atoms): 1,200 to 1,927 s each on 16 vCPUs (AMD EPYC, Intel Xeon).", "a search for forms and paths with the learned potential PET-OMat-S 1.0, which only proposes structures (129 atoms): 1,545 s on 8 vCPUs (AMD EPYC).", "a search for forms and paths with the learned potential PET-MAD-S 1.6, which only proposes structures (129 atoms): 2,624 s on 8 vCPUs (AMD EPYC).", "the choice of the next runs, with any further paths from the learned potential PET-OMat-S 1.0, 3 runs: 3 to 5 s each on 4 vCPUs (AMD EPYC).", "a r²SCAN single point in VASP, to screen a proposed structure, 18 runs (128 to 129 atoms): 583 to 2,291 s each on 16 vCPUs (AMD EPYC, Intel Xeon).", "a r²SCAN relaxation in VASP, with the guest's force constants, 3 runs (128 to 129 atoms): 2,377 to 3,554 s each on 32 vCPUs (AMD EPYC, Intel Xeon).", "a r²SCAN search for a saddle in VASP, with the guest's force constants and a descent to its ends (129 atoms): 7,323 s on 32 vCPUs (AMD EPYC).", "PBEsol single points in VASP, with and without spin, 4 runs (128 to 129 atoms): 1,692 to 1,821 s each on 16 vCPUs (AMD EPYC, Intel Xeon).", "a search for single sites' forms with the learned potential PET-MAD-S 1.6, which only proposes structures, 2 runs (127 atoms): 495 to 572 s each on 4 vCPUs (AMD EPYC).", "a search for single sites' forms with the learned potential PET-OMat-S 1.0, which only proposes structures, 2 runs (127 atoms): 479 to 547 s each on 4 vCPUs (AMD EPYC).", "a r²SCAN relaxation in VASP, 2 runs (127 atoms): 927 to 1,387 s each on 32 vCPUs (AMD EPYC).", "a search for the guest's forms at a vacancy with the learned potential PET-OMat-S 1.0, which only proposes structures, 4 runs (128 atoms): 117 to 209 s each on 8 vCPUs (AMD EPYC).", "a search for the guest's forms at a vacancy with the learned potential PET-MAD-S 1.6, which only proposes structures, 2 runs (128 atoms): 114 to 206 s each on 8 vCPUs (AMD EPYC, Intel Xeon)."]}